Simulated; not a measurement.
{"material": "perovskite SrZrO₃ with 6 Sn for Zr in 8 formula units, with its cations in a quasi-random order, stress-free", "wanted": "its energy against competing phases", "series": ["perovskite SrMO₃ with 6 Sn for M in 8 formula units, with its cations in a quasi-random order, stress-free: M changes", "perovskite SrZrO₃ with 6 M for Zr in 8 formula units, with its cations in a quasi-random order, stress-free: M changes", "perovskite SrZrO₃ with n times 1 Sn for Zr, with its cations in a quasi-random order, stress-free: the share changes", "perovskite AZrO₃ with 6 Sn for Zr in 8 formula units, with its cations in a quasi-random order, stress-free: A changes"], "method": "Plane-wave PAW DFT in VASP 6.6.1 (a patched build, r10), at 0 K and without spin, in a neutral periodic cell, Sr₈Zr₂Sn₆O₂₄. It has a cutoff of 600 eV, mostly the GW potentials, a correction for Pulay stress, and 8 k-points, moved a quarter of a step off Γ. Its cations' order is the one in that cell whose pair correlations are nearest to a random alloy's. The learned potential PET-MAD searched for distortions from 34 shaken starts, and PBEsol relaxed its lowest minimum. As the cell repeats, its remaining Zr atoms form endless rows of sites under 4 Å apart. Each functional relaxed the atoms and the lattice itself, and went on downhill wherever a vibration at Γ was unstable, alone or with a strain, whose stiffness was taken from the learned potential. So only distortions with this cell's period were tried. Each other phase has its own search and relaxations, in a cell and on a k-mesh of its own. HSE06's energies are for the r²SCAN+rVV10 structures, as PBEsol's on a fine k-mesh plus the hybrid's change from it on a coarse one.", "definitions": "A formula unit is that of the undoped host, SrZrO₃, with its share of any added or missing atoms. Energies have no zero-point or thermal part, and no surfaces. A cell's framework is the bonds of the cations on Zr's sites, up to 1.3 times each one's mean length. The cell counts as its phase while it keeps most of the ideal framework's bonds, gains few others, and keeps roughly its shape, so it may be tilted, distorted, or rebuilt around a dopant. Coordinations are Hoppe's effective ones. Other compounds of these elements, which weren't tried, may lie lower.", "known_errors": ["These energies have no check against measurements for such oxides.", "In four cases, finer k-meshes moved these energies by up to 1.5 meV per formula unit (6% of that difference), and HSE06's by up to 4 meV (1% of that one).", "A doped cell is one arrangement, and not an average over them. So the arrangement, and the cell's shape, can decide the sign of a change, and of a trend with the share.", "The learned potential slightly favours polar forms. Of the first 135 cells that were searched again from another seed, two ended lower, by 1 and 4 meV per formula unit. "], "a_formula_unit_could_split_into": {"perovskite SrZrO₃": 0.25, "perovskite SrSnO₃": 0.75}, "its energy over the compounds into which it could split, in meV per formula unit": {"r²SCAN+rVV10": -28.3, "PBEsol": -32.3, "LDA": -32.4, "HSE06": -27.4, "methods_agree_on_the_sign": "yes"}, "each_phase_in_r²SCAN+rVV10": {"perovskite": {"space_group": "P2_1/m", "a_b_c_A": [4.053, 4.054, 4.054], "volume_per_formula_unit_A3": 66.63, "mean_bond_A_and_coordination": {"Sr": [2.68, 8.3], "Sn": [2.06, 6.0], "Zr": [2.082, 6.0]}, "framework's_bonds": {"ideal": 48, "lost": 0, "new": 0}, "largest_shift_from_an_ideal_site_A": 0.42, "HSE06_gap_eV": 4.33}, "perovskite SrZrO₃": {"space_group": "Pnma", "a_b_c_A": [4.103, 4.103, 4.095], "volume_per_formula_unit_A3": 68.93, "mean_bond_A_and_coordination": {"Sr": [2.671, 7.8], "Zr": [2.097, 6.0]}, "framework's_bonds": {"ideal": 24, "lost": 0, "new": 0}, "largest_shift_from_an_ideal_site_A": 0.45, "HSE06_gap_eV": 5.35}, "perovskite SrSnO₃": {"space_group": "Pnma", "a_b_c_A": [4.039, 4.039, 4.034], "volume_per_formula_unit_A3": 65.81, "mean_bond_A_and_coordination": {"Sr": [2.672, 8.4], "Sn": [2.057, 6.0]}, "framework's_bonds": {"ideal": 24, "lost": 0, "new": 0}, "largest_shift_from_an_ideal_site_A": 0.4, "HSE06_gap_eV": 3.63}}, "run_times": ["a search with the learned potential PET-MAD, 3 runs (20 to 40 atoms): 63 to 135 s each on 16 vCPUs (AMD EPYC, Intel Xeon).", "PBEsol relaxation in VASP, 2 runs (40 atoms): 333 to 384 s each on 32 vCPUs (AMD EPYC).", "PBEsol forces on displaced atoms in VASP, 5 runs (40 atoms): 1,074 to 2,116 s each on 32 vCPUs (AMD EPYC, Intel Xeon).", "r²SCAN+rVV10 relaxation in VASP (40 atoms): 1,605 s on 32 vCPUs (AMD EPYC).", "PBEsol permittivity and Born charges by perturbation theory in VASP, 2 runs (40 atoms): 1,745 to 2,272 s each on 32 vCPUs (AMD EPYC).", "r²SCAN+rVV10 forces on displaced atoms in VASP, 4 runs (40 atoms): 885 to 1,648 s each on 32 vCPUs (AMD EPYC, Intel Xeon).", "r²SCAN+rVV10 relaxation under constant forces in VASP (40 atoms): 1,088 s on 32 vCPUs (Intel Xeon).", "r²SCAN+rVV10 levels on a fine mesh in VASP (40 atoms): 958 s on 32 vCPUs (AMD EPYC).", "PBEsol relaxation under constant forces in VASP (40 atoms): 378 s on 32 vCPUs (Intel Xeon).", "PBEsol levels on a fine mesh in VASP, 2 runs (40 atoms): 478 to 854 s each on 32 vCPUs (AMD EPYC, Intel Xeon).", "LDA relaxation in VASP (40 atoms): 569 s on 32 vCPUs (AMD EPYC).", "LDA forces on displaced atoms in VASP, 2 runs (40 atoms): 171 to 1,510 s each on 32 vCPUs (Intel Xeon).", "LDA permittivity and Born charges by perturbation theory in VASP (40 atoms): 2,312 s on 32 vCPUs (Intel Xeon).", "LDA relaxation under constant forces in VASP (40 atoms): 311 s on 32 vCPUs (AMD EPYC).", "LDA levels on a fine mesh in VASP (40 atoms): 795 s on 32 vCPUs (AMD EPYC).", "HSE06 single point in VASP, 3 runs (20 to 40 atoms): 479 to 1,085 s each on 32 vCPUs (AMD EPYC, Intel Xeon).", "dielectric-dependent hybrid single point in VASP (40 atoms): 1,175 s on 32 vCPUs (AMD EPYC).", "PBEsol relaxation in VASP, 4 runs (20 atoms): 110 to 254 s each on 16 vCPUs (AMD EPYC, Intel Xeon).", "PBEsol forces on displaced atoms in VASP, 4 runs (20 atoms): 511 to 1,072 s each on 16 vCPUs (AMD EPYC, Intel Xeon).", "r²SCAN+rVV10 relaxation in VASP, 2 runs (20 atoms): 648 to 877 s each on 16 vCPUs (AMD EPYC).", "PBEsol permittivity and Born charges by perturbation theory in VASP, 2 runs (20 atoms): 721 to 2,349 s each on 16 vCPUs (AMD EPYC).", "r²SCAN+rVV10 forces on displaced atoms in VASP, 5 runs (20 atoms): 715 to 982 s each on 16 vCPUs (AMD EPYC, Intel Xeon).", "LDA relaxation in VASP, 2 runs (20 atoms): 261 to 265 s each on 16 vCPUs (AMD EPYC).", "LDA forces on displaced atoms in VASP, 4 runs (20 atoms): 176 to 689 s each on 16 vCPUs (AMD EPYC).", "PBEsol levels on a fine mesh in VASP, 2 runs (20 atoms): 223 to 277 s each on 16 vCPUs (AMD EPYC)."]}